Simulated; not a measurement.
{"material": "P6₃/mmc MoSe₂(0001) on P-3m1 HfS₂(0001)", "family": "junctions of semiconductors and insulators", "design": {"substrate": "HfS2", "film": "MoSe2", "fit": 1}, "method": "One abrupt interface between two stoichiometric slabs in vacuum, at 0 K, with the film strained to the substrate. Indices are on the axes of each space group's standard setting. Each crystal was relaxed beforehand in r²SCAN+rVV10 in VASP. The learned potential PET-MAD ranked its faces and endings, and with D3 chose the arrangement, and but for magnetic metals and some other magnets set the film's thinning and inner displacements and each slab's far face, which DFT holds as they are. r²SCAN+rVV10 in our DFT code (PAW, 480 eV, dipole correction) relaxed up to 6 Å on each side of the interface, and the same atoms of each slab alone, for up to three pairs of endings. The values are those of the pair with the highest work of separation less the cost of its two cuts, which is the potential's less what the bare slabs gain in DFT. Band edges are those of the unstrained bulk crystals in HSE06, plus any spin–orbit shift from r²SCAN in VASP, lined up by the atoms' potentials in each slab's middle, and followed to the interface along any field there.", "check_against_measurements": {"summary": "The valence offsets were compared with published measurements on 103 pairs, whatever face was measured, and the conduction offsets on 40, many of them derived from measured gaps. They were 0.91 and 0.93 eV off (root mean square). Half of the valence offsets were within 0.38 eV, but 19 missed by over 1 eV, and the worst by 3.9 eV. Sorted afterwards, those with a face that is said to be made neutral by a partly filled plane, or with a warning of a field, did no better than predicting no change, and those with a gap of over 6 eV were about 1.2 eV off. The work and the dipole are unchecked. About a fifth of the library was added after this comparison: most of its magnets, ordered alloys and semimetals, every crystal of over 24 atoms, and those with Pr, Nd or a noble gas.", "properties": {"valence offset": {"bar": "missed, with a mean error in a change of 0.92 eV, against a bar of 0.35 and 1.76 for predicting no change", "least_change_taken_as_resolved": "0.95 eV"}, "conduction offset": {"bar": "missed, with a mean error in a change of 0.70 eV, against a bar of 0.35 and 1.42 for predicting no change", "least_change_taken_as_resolved": "0.95 eV"}}}, "warnings": ["Nothing tests how far the two crystals would react in time, or whether this interface could be grown. Other faces, endings or oxygen contents can give very different values."], "caution": "Some of these results are doubtful; see the notes after them.", "substrate": {"formula": "HfS2", "space_group": "P-3m1", "lattice_lengths_A": [3.63, 3.63, 5.885], "face": "(0001)", "cells_in_the_ending": 1, "outer_planes_before_relaxing": "S, Hf at 1.4 Å, S at 2.9 Å", "on_the_relaxed_bare_face": "each element's outermost atom lies at a depth of 0.0 Å for S and 1.4 Å for Hf", "hse06_gap_eV": 1.85, "r2scan_rvv10_gap_without_spin_orbit_coupling_eV": 1.33, "spin_orbit_coupling_included": true, "bare_ionisation_energy_eV": 6.81, "bare_electron_affinity_eV": 4.96}, "film": {"formula": "MoSe2", "space_group": "P6_3/mmc", "lattice_lengths_A": [3.31, 3.31, 13.126], "face": "(0001)", "cells_in_the_ending": 1, "outer_planes_before_relaxing": "Se, Mo at 1.7 Å", "on_the_relaxed_bare_face": "each element's outermost atom lies at a depth of 0.0 Å for Se and 1.7 Å for Mo", "note": "The lattice lengths are the unstrained crystal's, and the bare levels the strained film's.", "hse06_gap_eV": 1.4, "r2scan_rvv10_gap_without_spin_orbit_coupling_eV": 1.0, "spin_orbit_coupling_included": true, "bare_ionisation_energy_eV": 5.25, "bare_electron_affinity_eV": 3.84}, "fit": "9 cells of MoSe₂(0001) on 7 of HfS₂(0001), with [1-210] along [5-4-10], in 79.9 Å² and 192 atoms; the film is strained by −3.3% and −3.3% in the plane and +2.1% along its normal", "values": {"valence_offset_eV": 1.48, "conduction_offset_eV": 1.04, "work_of_separation_J_per_m2": 0.29, "shortest_distance_across_A": 3.42, "interface_dipole_eV": -0.08, "alignment": "staggered (type II), with the lower conduction edge in HfS₂ and the higher valence edge in MoSe₂"}, "standard_errors": {"valence_offset_eV": 0.2, "conduction_offset_eV": 0.2, "interface_dipole_eV": 0.2}, "definitions": {"valence_offset_eV": "The film's valence edge less the substrate's.", "conduction_offset_eV": "The film's conduction edge less the substrate's.", "work_of_separation_J_per_m2": "The energy to part the interface into two relaxed slabs, with the film still strained.", "shortest_distance_across_A": "The shortest distance between an atom of the substrate and one of the film.", "interface_dipole_eV": "How far joining raises the film's levels against the substrate's, from where a common vacuum level puts them.", "standard_errors": "Rough allowances for tied endings, a field in a slab, charge in r²SCAN's bands or a semimetal's gap on the k-mesh. They aren't statistical, and leave out the method's own error."}, "search": ["the learned potential PET-MAD, with D3's dispersion, relaxed 32 placings, and has a work of separation of 0.39 J/m² for this one", "HfS₂ ends, before relaxing and in one cell of its face, in S, Hf at 1.4 Å, S at 2.9 Å", "MoSe₂ ends, before relaxing and in one cell of its face, in Se, Mo at 1.7 Å"], "other_endings": [], "bonding": "shortest distance across 3.42 Å (Se–S, the film's atom first); contacts within 1.17 times their covalent radii and 0.7 Å of both atoms' shortest: none", "structure": {"cell_A": [[-1.815, 9.431, 0.0], [-7.26, -6.287, 0.0], [0.0, 0.0, 60.48]], "symbols": "S Hf S S Hf S S Hf S S Hf S S Hf S S Hf S S Hf S S Hf S S Hf S S Hf S S Hf S S Hf S S Hf S S Hf S S Hf S S Hf S S Hf S S Hf S S Hf S S Hf S S Hf S S Hf S S Hf S S Hf S S Hf S S Hf S S Hf S S Hf S Se Mo Se Se Mo Se Se Mo Se Se Mo Se Se Mo Se Se Mo Se Se Mo Se Se Mo Se Se Mo Se Se Mo Se Se Mo Se Se Mo Se Se Mo Se Se Mo Se Se Mo Se Se Mo Se Se Mo Se Se Mo Se Se Mo Se Se Mo Se Se Mo Se Se Mo Se Se Mo Se Se Mo Se Se Mo Se Se Mo Se Se Mo Se Se Mo Se Se Mo Se Se Mo Se Se Mo Se Se Mo Se Se Mo Se Se Mo Se Se Mo Se Se Mo Se", "substrate_atoms": 84, "positions_from_the_learned_potential_A": [[-3.63, -2.1, 6.61], [-5.45, -3.16, 8.04], [-5.45, -1.06, 9.48], [-3.63, -2.1, 12.49], [-5.44, -3.14, 13.92], [-5.44, -1.05, 15.36], [-3.63, -2.1, 18.37], [-5.44, -3.14, 19.81], [-5.44, -1.05, 21.25], [-3.62, -2.1, 24.25], [-5.44, -3.14, 25.67], [-5.43, -1.05, 27.1], [-5.45, 1.04, 6.61], [-7.27, -0.01, 8.04], [-7.26, 2.09, 9.48], [-5.44, 1.05, 12.49], [-7.26, 0.0, 13.92], [-7.26, 2.1, 15.36], [-5.44, 1.05, 18.37], [-7.26, 0.0, 19.81], [-7.26, 2.1, 21.25], [-5.44, 1.05, 24.25], [-7.25, -0.0, 25.67], [-7.26, 2.09, 27.1], [-1.82, 1.04, 6.61], [-3.64, -0.01, 8.04], [-3.63, 2.09, 9.48], [-1.81, 1.05, 12.49], [-3.63, 0.0, 13.92], [-3.63, 2.1, 15.36], [-1.81, 1.05, 18.37], [-3.63, 0.0, 19.81], [-3.63, 2.1, 21.25], [-1.81, 1.05, 24.24], [-3.62, 0.0, 25.67], [-3.62, 2.11, 27.11], [-3.63, 4.18, 6.61], [-5.45, 3.13, 8.04], [-5.45, 5.23, 9.48], [-3.63, 4.19, 12.49], [-5.44, 3.14, 13.92], [-5.44, 5.24, 15.36], [-3.63, 4.19, 18.37], [-5.44, 3.14, 19.81], [-5.44, 5.24, 21.25], [-3.63, 4.2, 24.25], [-5.44, 3.14, 25.67], [-5.45, 5.24, 27.12], [-7.26, 4.18, 6.61], [-1.82, 9.42, 8.04], [-7.26, -4.2, 9.48], [-7.26, 4.19, 12.49], [0.0, 0.0, 13.92], [-7.26, -4.19, 15.36], [-7.26, 4.19, 18.37], [0.0, 0.0, 19.81], [-7.26, -4.19, 21.25], [-7.25, 4.19, 24.24], [-9.07, 3.15, 25.66], [-7.26, -4.19, 27.11], [-7.26, -2.1, 6.61], [-1.82, 3.13, 8.04], [-1.82, 5.23, 9.48], [-7.26, -2.1, 12.49], [-1.81, 3.14, 13.92], [-1.81, 5.24, 15.36], [-7.26, -2.1, 18.37], [-1.81, 3.14, 19.81], [-1.81, 5.24, 21.25], [-7.25, -2.09, 24.24], [-1.81, 3.15, 25.66], [-1.8, 5.24, 27.12], [-1.82, 7.33, 6.61], [-3.64, 6.27, 8.04], [-1.82, -1.06, 9.48], [-1.81, 7.33, 12.49], [-3.63, 6.29, 13.92], [-1.81, -1.05, 15.36], [-1.81, 7.33, 18.37], [-3.63, 6.29, 19.81], [-1.81, -1.05, 21.25], [-1.82, 7.33, 24.25], [-3.62, 6.29, 25.69], [-1.81, -1.04, 27.12], [-7.83, 3.73, 53.87], [-0.57, 0.24, 52.18], [-7.83, 3.73, 50.5], [-0.56, 0.23, 47.18], [-7.82, 3.72, 45.49], [-0.56, 0.23, 43.79], [-7.82, 3.72, 40.48], [-0.56, 0.23, 38.79], [-7.82, 3.72, 37.09], [-0.56, 0.23, 33.8], [-7.82, 3.73, 32.11], [-0.56, 0.23, 30.41], [-1.78, 1.63, 53.87], [-3.59, 1.28, 52.18], [-1.78, 1.63, 50.5], [-3.59, 1.28, 47.18], [-1.77, 1.63, 45.49], [-3.59, 1.28, 43.79], [-1.77, 1.63, 40.48], [-3.59, 1.28, 38.79], [-1.77, 1.63, 37.09], [-3.58, 1.28, 33.8], [-1.77, 1.63, 32.11], [-3.59, 1.27, 30.43], [-4.8, 2.68, 53.87], [-6.62, 2.33, 52.18], [-4.8, 2.68, 50.5], [-6.61, 2.33, 47.18], [-4.8, 2.67, 45.49], [-6.61, 2.33, 43.79], [-4.8, 2.67, 40.48], [-6.61, 2.32, 38.79], [-4.8, 2.67, 37.09], [-6.61, 2.33, 33.8], [-4.79, 2.68, 32.12], [-6.6, 2.33, 30.43], [-6.62, -2.56, 53.87], [-1.17, 3.38, 52.18], [-6.62, -2.56, 50.5], [-1.17, 3.37, 47.18], [-6.61, -2.57, 45.49], [-1.17, 3.37, 43.79], [-6.61, -2.57, 40.48], [-1.17, 3.37, 38.79], [-6.61, -2.57, 37.09], [-1.17, 3.37, 33.8], [-6.62, -2.57, 32.11], [-1.17, 3.38, 30.41], [-2.38, 4.78, 53.87], [-4.2, 4.43, 52.18], [-2.38, 4.77, 50.5], [-4.19, 4.42, 47.18], [-2.38, 4.77, 45.49], [-4.19, 4.42, 43.79], [-2.38, 4.77, 40.48], [-4.19, 4.42, 38.79], [-2.38, 4.77, 37.09], [-4.19, 4.43, 33.8], [-2.38, 4.77, 32.11], [-4.18, 4.42, 30.42], [-5.41, 5.83, 53.87], [-5.41, -3.96, 52.18], [-5.41, 5.82, 50.5], [-5.4, -3.96, 47.18], [-5.4, 5.82, 45.49], [-5.4, -3.96, 43.79], [-5.4, 5.82, 40.48], [-5.4, -3.96, 38.79], [-5.4, 5.82, 37.09], [-5.4, -3.96, 33.8], [-5.4, 5.82, 32.11], [-5.4, -3.96, 30.42], [-7.22, 0.59, 53.87], [-1.78, 6.52, 52.18], [-7.22, 0.58, 50.5], [-1.77, 6.52, 47.18], [-7.22, 0.58, 45.49], [-1.77, 6.52, 43.79], [-7.22, 0.58, 40.48], [-1.77, 6.52, 38.79], [-7.22, 0.58, 37.09], [-1.78, 6.52, 33.8], [-7.22, 0.59, 32.12], [-1.77, 6.53, 30.42], [-2.99, 7.92, 53.87], [-2.99, -1.86, 52.18], [-2.99, 7.92, 50.5], [-2.98, -1.87, 47.18], [-2.98, 7.91, 45.49], [-2.98, -1.87, 43.79], [-2.98, 7.91, 40.48], [-2.98, -1.87, 38.79], [-2.98, 7.91, 37.09], [-2.98, -1.87, 33.8], [-2.98, 7.92, 32.11], [-2.99, -1.87, 30.42], [-4.2, -0.46, 53.87], [-6.01, -0.81, 52.18], [-4.2, -0.47, 50.5], [-6.01, -0.82, 47.18], [-4.19, -0.47, 45.49], [-6.01, -0.82, 43.79], [-4.19, -0.47, 40.48], [-6.01, -0.82, 38.79], [-4.19, -0.47, 37.09], [-6.01, -0.82, 33.8], [-4.19, -0.47, 32.12], [-6.02, -0.81, 30.43]], "relaxed_positions_A": [[-3.63, -2.1, 6.61], [-5.45, -3.16, 8.04], [-5.45, -1.06, 9.48], [-3.63, -2.1, 12.49], [-5.44, -3.14, 13.92], [-5.44, -1.05, 15.36], [-3.63, -2.1, 18.37], [-5.44, -3.14, 19.81], [-5.44, -1.05, 21.25], [-3.62, -2.1, 24.23], [-5.44, -3.14, 25.66], [-5.44, -1.05, 27.09], [-5.45, 1.04, 6.61], [-7.27, -0.01, 8.04], [-7.26, 2.09, 9.48], [-5.44, 1.05, 12.49], [-7.26, 0.0, 13.92], [-7.26, 2.1, 15.36], [-5.44, 1.05, 18.37], [-7.26, 0.0, 19.81], [-7.26, 2.1, 21.25], [-5.44, 1.05, 24.22], [-7.26, -0.0, 25.65], [-7.26, 2.09, 27.09], [-1.82, 1.04, 6.61], [-3.64, -0.01, 8.04], [-3.63, 2.09, 9.48], [-1.81, 1.05, 12.49], [-3.63, 0.0, 13.92], [-3.63, 2.1, 15.36], [-1.81, 1.05, 18.37], [-3.63, 0.0, 19.81], [-3.63, 2.1, 21.25], [-1.81, 1.05, 24.22], [-3.63, -0.0, 25.66], [-3.63, 2.1, 27.09], [-3.63, 4.18, 6.61], [-5.45, 3.13, 8.04], [-5.45, 5.23, 9.48], [-3.63, 4.19, 12.49], [-5.44, 3.14, 13.92], [-5.44, 5.24, 15.36], [-3.63, 4.19, 18.37], [-5.44, 3.14, 19.81], [-5.44, 5.24, 21.25], [-3.63, 4.2, 24.23], [-5.44, 3.15, 25.66], [-5.45, 5.24, 27.11], [-7.26, 4.18, 6.61], [-1.82, 9.42, 8.04], [-7.26, -4.2, 9.48], [-7.26, 4.19, 12.49], [0.0, 0.0, 13.92], [-7.26, -4.19, 15.36], [-7.26, 4.19, 18.37], [0.0, 0.0, 19.81], [-7.26, -4.19, 21.25], [-7.26, 4.19, 24.22], [-9.07, 3.14, 25.66], [-7.26, -4.19, 27.1], [-7.26, -2.1, 6.61], [-1.82, 3.13, 8.04], [-1.82, 5.23, 9.48], [-7.26, -2.1, 12.49], [-1.81, 3.14, 13.92], [-1.81, 5.24, 15.36], [-7.26, -2.1, 18.37], [-1.81, 3.14, 19.81], [-1.81, 5.24, 21.25], [-7.26, -2.1, 24.22], [-1.81, 3.14, 25.66], [-1.81, 5.23, 27.1], [-1.82, 7.33, 6.61], [-3.64, 6.27, 8.04], [-1.82, -1.06, 9.48], [-1.81, 7.33, 12.49], [-3.63, 6.29, 13.92], [-1.81, -1.05, 15.36], [-1.81, 7.33, 18.37], [-3.63, 6.29, 19.81], [-1.81, -1.05, 21.25], [-1.82, 7.33, 24.22], [-3.63, 6.29, 25.67], [-1.81, -1.04, 27.1], [-7.83, 3.73, 53.88], [-0.57, 0.23, 52.18], [-7.83, 3.72, 50.5], [-0.56, 0.23, 47.18], [-7.82, 3.72, 45.49], [-0.56, 0.23, 43.79], [-7.82, 3.72, 40.49], [-0.56, 0.23, 38.79], [-7.82, 3.72, 37.1], [-0.56, 0.23, 33.83], [-7.82, 3.73, 32.13], [-0.56, 0.23, 30.43], [-1.78, 1.63, 53.88], [-3.59, 1.28, 52.18], [-1.78, 1.63, 50.5], [-3.59, 1.28, 47.18], [-1.77, 1.62, 45.49], [-3.59, 1.28, 43.79], [-1.77, 1.62, 40.49], [-3.59, 1.28, 38.79], [-1.77, 1.62, 37.1], [-3.58, 1.28, 33.83], [-1.77, 1.63, 32.13], [-3.59, 1.27, 30.45], [-4.8, 2.68, 53.88], [-6.62, 2.33, 52.18], [-4.8, 2.68, 50.5], [-6.61, 2.32, 47.18], [-4.8, 2.67, 45.49], [-6.61, 2.32, 43.79], [-4.8, 2.67, 40.49], [-6.61, 2.32, 38.79], [-4.8, 2.67, 37.1], [-6.61, 2.33, 33.83], [-4.79, 2.68, 32.14], [-6.6, 2.33, 30.45], [-6.62, -2.56, 53.88], [-1.17, 3.38, 52.18], [-6.62, -2.56, 50.5], [-1.17, 3.37, 47.18], [-6.61, -2.57, 45.49], [-1.17, 3.37, 43.79], [-6.61, -2.57, 40.49], [-1.17, 3.37, 38.79], [-6.61, -2.57, 37.1], [-1.17, 3.38, 33.83], [-6.61, -2.56, 32.13], [-1.17, 3.38, 30.43], [-2.38, 4.78, 53.88], [-4.2, 4.43, 52.18], [-2.38, 4.77, 50.5], [-4.19, 4.42, 47.18], [-2.38, 4.77, 45.49], [-4.19, 4.42, 43.79], [-2.38, 4.77, 40.49], [-4.19, 4.42, 38.79], [-2.38, 4.77, 37.1], [-4.19, 4.43, 33.83], [-2.37, 4.78, 32.13], [-4.19, 4.42, 30.43], [-5.41, 5.82, 53.88], [-5.41, -3.96, 52.18], [-5.41, 5.82, 50.5], [-5.4, -3.96, 47.18], [-5.4, 5.82, 45.49], [-5.4, -3.96, 43.79], [-5.4, 5.82, 40.49], [-5.4, -3.96, 38.79], [-5.4, 5.82, 37.1], [-5.4, -3.96, 33.83], [-5.4, 5.82, 32.13], [-5.4, -3.96, 30.43], [-7.22, 0.58, 53.88], [-1.78, 6.52, 52.18], [-7.22, 0.58, 50.5], [-1.77, 6.52, 47.18], [-7.22, 0.58, 45.49], [-1.77, 6.52, 43.79], [-7.22, 0.58, 40.49], [-1.77, 6.51, 38.79], [-7.22, 0.58, 37.1], [-1.78, 6.52, 33.83], [-7.22, 0.59, 32.14], [-1.77, 6.53, 30.44], [-2.99, 7.92, 53.88], [-2.99, -1.86, 52.18], [-2.99, 7.92, 50.5], [-2.98, -1.87, 47.18], [-2.98, 7.91, 45.49], [-2.98, -1.87, 43.79], [-2.98, 7.91, 40.49], [-2.98, -1.87, 38.79], [-2.98, 7.91, 37.1], [-2.98, -1.87, 33.83], [-2.99, 7.92, 32.13], [-2.99, -1.87, 30.43], [-4.2, -0.46, 53.88], [-6.01, -0.81, 52.18], [-4.2, -0.47, 50.5], [-6.01, -0.82, 47.18], [-4.19, -0.47, 45.49], [-6.01, -0.82, 43.79], [-4.19, -0.47, 40.49], [-6.01, -0.82, 38.79], [-4.19, -0.47, 37.1], [-6.01, -0.82, 33.83], [-4.2, -0.47, 32.14], [-6.02, -0.81, 30.45]], "largest_force_eV_per_A": 0.022}, "notes_on_the_results": {"warnings": ["In r²SCAN's narrower gaps the two crystals' bands overlap, so charge that passes between them may make the offsets too small."]}, "run_times": ["structure search with the learned potential PET-MAD and D3 (192 atoms): 196 s on 16 vCPUs (AMD EPYC).", "r²SCAN+rVV10 potentials and edges of a bulk crystal in our DFT code, 2 runs (3 to 6 atoms): 5 s each on 16 vCPUs (AMD EPYC).", "HSE06 band edges of a bulk crystal in our DFT code, 2 runs (3 to 6 atoms): 8 to 9 s each on 16 vCPUs (AMD EPYC).", "r²SCAN+rVV10 relaxation of a slab in our DFT code, 3 runs (84 to 192 atoms): 29 to 488 s each on 16 vCPUs (AMD EPYC).", "r²SCAN+rVV10 single point of a slab in our DFT code (192 atoms): 717 s on 60 vCPUs (Intel Xeon).", "r²SCAN+rVV10 single point of a slab in our DFT code, 2 runs (84 to 108 atoms): 78 to 191 s each on 16 vCPUs (AMD EPYC, Intel Xeon)."]}